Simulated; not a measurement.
{"formula": "CaBr2·4H2O", "space_group": "P-1", "property": "orbital make-up of the electronic states", "method": {"name": "r²SCAN+rVV10, with Löwdin's projections of the states", "program": "our DFT code", "known_error": "In our tests on 61 crystals, our DFT code and VASP agreed within 0.05 eV on a centre and 1 point on a share nine times in ten, but another choice of orbitals often changes a share by 10 to 60% of itself, and typically moves a centre by 0.1 eV, or by 0.3 for an early metal's d and 0.7 for a metal's p."}, "notes": ["Our DFT code projects the states on free atoms' orbitals, made orthogonal by Löwdin's method, and our own script averages over energy, so counts and shares are approximate.", "A shell's centre is the mean energy of the middle 80% of its filled states, over all its element's atoms, and its marks are the means around their 10% and 90% points. Its count includes its share of the bonds, so a formally empty shell has one too.", "What a shell has below the lowest energy that is counted, as in the 2s bands of N, O and F, is left out, so its count can be short.", "Energies are from the valence-band top, and states are counted down to −12 eV. A shell may have gaps between its marks, so its centre is a mean and needn't be a level. Weight in a distant band can pull a mark far out, and the centre too.", "The shares of the highest filled and the lowest empty state are means over any states that are degenerate with them. Those within 0.3 eV can differ, since a flatter band nearby can outweigh that state.", "The empty d shell of Ca is projected on for the shares, and not for the counts.", "The d shell of Ca is wide enough to take in part of the neighbours' states, so its weight in the filled states can be too high.", "These states are calculated without spin–orbit coupling, which would split Br 4p.", "The remaining notes are on the crystal's structure and ground state.", "The gap in r²SCAN+rVV10 is typically 20 to 30% too narrow, by our tests."], "caution": "Some of these results are doubtful; see the notes after them.", "structure": {"cell": {"a": 6.371, "b": 6.756, "c": 8.461, "alpha": 94.75, "beta": 95.11, "gamma": 109.59}, "sites": [["Ca", "2i", 0.0013, 0.3839, 0.2499], ["O", "2i", 0.174, 0.6773, 0.4784], ["O", "2i", 0.2192, 0.977, 0.778], ["O", "2i", 0.2589, 0.2777, 0.0859], ["O", "2i", 0.3018, 0.4857, 0.7859], ["H", "2i", 0.1753, 0.8118, 0.4435], ["H", "2i", 0.2173, 0.0465, 0.6816], ["H", "2i", 0.2414, 0.3044, 0.9747], ["H", "2i", 0.2369, 0.1271, 0.0825], ["H", "2i", 0.324, 0.4078, 0.6899], ["H", "2i", 0.3349, 0.7004, 0.5021], ["H", "2i", 0.3765, 0.0326, 0.8248], ["H", "2i", 0.4531, 0.578, 0.834], ["Br", "2i", 0.2448, 0.7672, 0.1007], ["Br", "2i", 0.2877, 0.2035, 0.4533]], "relaxed_in": "r²SCAN+rVV10", "starting_structure": "a guess, made by putting other elements into another crystal's structure, and relaxing or resizing it with learned potentials"}, "values": {"filled_shells": {"O 2p": {"electrons_per_atom": 5.0, "centre_eV": -4.42, "lower_mark_eV": -7.7, "upper_mark_eV": -1.8}, "H 1s": {"electrons_per_atom": 0.4, "centre_eV": -7.12, "lower_mark_eV": -7.9, "upper_mark_eV": -3.6}, "Br 4p": {"electrons_per_atom": 5.7, "centre_eV": -0.76, "lower_mark_eV": -1.6, "upper_mark_eV": -0.2}}, "shares_within_0.3_eV_of_the_valence_band_top_percent": {"Br 4p": 92, "O 2p": 5, "Ca 3d": 1, "H 1s": 1, "the rest": 1}, "shares_within_0.3_eV_of_the_conduction_band_bottom_percent": {"H 1s": 34, "O 2p": 2, "Br 4p": 1, "Ca 3d": 1, "the rest": 61}, "shares_of_the_highest_filled_state_percent": {"Br 4p": 93, "O 2p": 5, "Ca 3d": 1, "the rest": 1}, "shares_of_the_lowest_empty_state_percent": {"H 1s": 34, "O 2p": 2, "the rest": 64}}, "ground_state": {"method": "r²SCAN+rVV10", "program": "our DFT code", "energy_above_hull_meV_per_atom": 0, "magnetic_order": "none"}, "notes_on_the_results": {"notes": ["The rest of the states lies in shells that aren't named, such as most elements' outer s, or in no orbital, as between the atoms. At the conduction-band bottom it is so large that the named shells are a poor description. Most metals' empty p shells aren't projected on, so their neighbours' counts and shares take in part of that weight."]}, "run_times": {"this_property": ["Our DFT code, r²SCAN+rVV10 single point with density of states, 2 runs (30 atoms, 60 k-points, 630-point k-mesh for the density of states): 38 to 85 s each on 16 vCPUs.", "Of these, the runs added for the analysis of the shells (methods run: r²SCAN+rVV10) used 23 vCPU-minutes.", "Of these, the runs added for the analysis of the band edges (methods run: r²SCAN+rVV10) used 10 vCPU-minutes.", "A calculation may also rest on runs that weren't added for it."]}}